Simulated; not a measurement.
{"material": "P4₂/n Hf₃Ge(110) on F-43m GaP(110)", "family": "metals on semiconductors and insulators", "design": {"substrate": "GaP", "film": "Hf3Ge", "fit": 1}, "method": "One abrupt interface between two stoichiometric slabs in vacuum, at 0 K, with the film strained to the substrate. Indices are on the axes of each space group's standard setting. Each crystal was relaxed beforehand in r²SCAN+rVV10 in VASP. The learned potential PET-MAD ranked its faces and endings, and with D3 chose the arrangement, and but for magnetic metals and some other magnets set the film's thinning and inner displacements and each slab's far face, which DFT holds as they are. r²SCAN+rVV10 in our DFT code (PAW, 480 eV, dipole correction) relaxed up to 6 Å on each side of the interface, and the same atoms of each slab alone, for up to three pairs of endings. The values are those of the pair with the highest work of separation less the cost of its two cuts, which is the potential's less what the bare slabs gain in DFT. Band edges are those of the unstrained bulk crystals in HSE06, plus any spin–orbit shift from r²SCAN in VASP, lined up by the atoms' potentials in each slab's middle, and followed to the interface along any field there.", "check_against_measurements": {"summary": "The barriers were compared with published measurements on 249 pairs, whatever face was measured and with a pair's two barriers related by its measured gap, and were 0.45 eV off for electrons and 0.53 for holes (root mean square), with the largest misses on wide gaps. Their differences between two substrates under one metal beat predicting none, though for electrons only narrowly without the gaps of over 5 eV, but those between two metals on one substrate didn't: they were 0.44 eV off against 0.38, though 70% of those measured at 0.2 eV or more had the right sign. The works were compared with those of 62 pairs, mostly from liquid drops on ceramics or glass and then raised by 28% (the median by which the solid metals' calculated surface energies exceed their liquids' measured surface tensions), and were 0.76 J/m² too high on average, most of all on nitrides, SiC and diamond, and their differences were worse than predicting none (1.04 against 0.54 J/m²). The dipole is unchecked. Where two metals' barriers were calculated to differ by 0.65 eV or more, the measured difference was typically a third of that, so a ranking of metals is the calculation's, and may not hold in real contacts. The 25 electron barriers that were calculated at 0.6 eV or less, with 1.5 eV or more for holes, were 0.5 eV too low on average. About a fifth of the library was added after this comparison: most of its magnets, ordered alloys and semimetals, every crystal of over 24 atoms, and those with Pr, Nd or a noble gas. Eleven electron barriers with those metals, seven of them Cr's, were then 0.77 eV off, or 0.43 without Cr on BN, which was 2.2 eV too low. Three more were stopped unfinished.", "properties": {"electron barrier": {"bar": "missed, with an error in a change of substrate of 0.63 eV, against a bar of 0.40 and 1.31 for predicting no change", "least_change_taken_as_resolved": "0.65 eV"}, "hole barrier": {"bar": "missed, with an error in a change of substrate of 0.80 eV, against a bar of 0.40 and 1.71 for predicting no change", "least_change_taken_as_resolved": "0.8 eV"}}, "failed": {"a barrier's change between two metals on one substrate": "an error of 0.44 eV, against a bar of 0.40 and 0.38 for predicting no change", "work of separation": "an error in a change of 1.04 J/m², against a bar of 0.45 and 0.54 for predicting no change"}}, "known_limit": "Against measurements of liquid metals on crystals with a gap, this method's works of separation did worse than predicting no change. They are those of ideal, clean faces, and can be many times the measured ones, above all on diamond, SiC and nitrides. Our DFT code often warns that a k-mesh, which is shifted off Γ, lacks the crystal's symmetry. For 107 bulk crystals with that warning, the HSE06 gaps were within 0.1 eV of VASP's. Its effect on the slabs is untested.", "warnings": ["Only those faces of Hf₃Ge that have small cells were tried, so it may have one of lower energy.", "Nothing tests how far the two crystals would react in time, or whether this interface could be grown. Other faces, endings or oxygen contents can give very different values."], "caution": "Some of these results are doubtful; see the notes after them.", "substrate": {"formula": "GaP", "space_group": "F-43m", "lattice_lengths_A": [5.434, 5.434, 5.434], "face": "(110)", "cells_in_the_ending": 1, "outer_planes_before_relaxing": "GaP, GaP at 1.9 Å", "on_the_relaxed_bare_face": "each element's outermost atom lies at a depth of 0.0 Å for P and 0.6 Å for Ga", "hse06_gap_eV": 2.21, "r2scan_rvv10_gap_without_spin_orbit_coupling_eV": 1.79, "spin_orbit_coupling_included": true, "bare_ionisation_energy_eV": 5.75, "bare_electron_affinity_eV": 3.53}, "film": {"formula": "Hf3Ge", "space_group": "P4_2/n", "lattice_lengths_A": [10.888, 10.888, 5.394], "face": "(110)", "cells_in_the_ending": 1, "outer_planes_before_relaxing": "Hf₄, Hf₄ at 0.5 Å, Hf₂ at 1.7 Å, Ge₂ at 2.2 Å", "on_the_relaxed_bare_face": "each element's outermost atom lies at a depth of 0.0 Å for Hf and 2.3 Å for Ge", "note": "The lattice lengths are the unstrained crystal's, and the bare levels the strained film's.", "bare_work_function_eV": 3.92}, "fit": "1 cell of Hf₃Ge(110) on 4 of GaP(110), with [001] along [001], in 83.5 Å² and 144 atoms; the film is strained by +0.8% and −0.2% in the plane and −0.1% along its normal", "values": {"electron_barrier_eV": 1.2, "hole_barrier_eV": 1.01, "work_of_separation_J_per_m2": 3.09, "shortest_distance_across_A": 2.47, "interface_dipole_eV": -0.82}, "standard_errors": {}, "definitions": {"electron_barrier_eV": "The substrate's conduction edge less the Fermi level.", "hole_barrier_eV": "The Fermi level less the substrate's valence edge.", "work_of_separation_J_per_m2": "The energy to part the interface into two relaxed slabs, with the film still strained.", "shortest_distance_across_A": "The shortest distance between an atom of the substrate and one of the film.", "interface_dipole_eV": "How far joining raises the film's levels against the substrate's, from where a common vacuum level puts them."}, "search": ["the learned potential PET-MAD, with D3's dispersion, relaxed 30 placings of 3 pairs of endings, and has a work of separation of 3.08 J/m² for this one", "GaP ends, before relaxing and in one cell of its face, in GaP, GaP at 1.9 Å", "Hf₃Ge ends, before relaxing and in one cell of its face, in Hf₄, Hf₄ at 0.5 Å, Hf₂ at 1.7 Å, Ge₂ at 2.2 Å"], "other_endings": ["in the same DFT with Hf₃Ge ending in Hf₄, Hf₂Ge₂ at 0.5 Å, Ge₂ at 1.1 Å, Hf₂ at 1.6 Å, which ranks 0.93 J/m² behind: electron barrier 1.14 eV, hole barrier 1.08 eV, dipole −1.09 eV and work of separation 2.07 J/m², with a bare work function of 3.58 eV for Hf₃Ge and Ge–Ga nearest across (its joined cell's furthest atom, of P, moved 0.46 Å)", "in the same DFT with Hf₃Ge ending in Hf₂, Ge₂ at 0.5 Å, Hf₂Ge₂ at 1.1 Å, Hf₄ at 1.6 Å, which ranks 1.40 J/m² behind: electron barrier 1.22 eV, hole barrier 0.99 eV, dipole −1.07 eV and work of separation 1.70 J/m², with a bare work function of 3.69 eV for Hf₃Ge and Hf–P nearest across (its joined cell's furthest atom, of Hf, moved 0.51 Å)"], "bonding": "shortest distance across 2.47 Å (Hf–P, the film's atom first); contacts within 1.17 times their covalent radii and 0.7 Å of both atoms' shortest: Hf–P 14.4 per nm² at 2.47–2.96 Å, Hf–Ga 16.8 per nm² at 2.59–3.15 Å", "structure": {"cell_A": [[0.0, 5.434, 0.0], [-15.371, 0.0, 0.0], [0.0, 0.0, 46.08]], "symbols": "Ga P Ga P Ga P Ga P Ga P Ga P Ga P Ga P Ga P Ga P Ga P Ga P Ga P Ga P Ga P Ga P Ga P Ga P Ga P Ga P Ga P Ga P Ga P Ga P Ga P Ga P Ga P Ga P Ga P Ga P Ga P Ga P Ga P Ga P Ga P Ga P Ga P Ga P Ga P Ga P Hf Hf Ge Ge Hf Hf Ge Ge Hf Hf Hf Hf Hf Hf Hf Hf Ge Ge Hf Hf Ge Ge Hf Hf Hf Hf Hf Hf Hf Hf Hf Hf Hf Hf Ge Ge Hf Hf Ge Ge Hf Hf Hf Hf Hf Hf Hf Hf Ge Ge Hf Hf Ge Ge Hf Hf Hf Hf Hf Hf Hf Hf Hf Hf", "substrate_atoms": 80, "positions_from_the_learned_potential_A": [[-9.61, 2.34, 7.16], [-11.53, 1.2, 6.56], [-11.53, 0.0, 8.61], [-9.61, 4.08, 8.69], [-9.61, 2.7, 10.62], [-11.53, 1.34, 10.59], [-11.53, 0.0, 12.52], [-9.61, 4.08, 12.52], [-9.61, 2.72, 14.44], [-11.53, 1.36, 14.44], [-11.53, 0.0, 16.36], [-9.61, 4.08, 16.36], [-9.61, 2.72, 18.29], [-11.53, 1.36, 18.29], [-11.51, 5.4, 20.14], [-9.59, 4.08, 20.22], [-9.54, 2.77, 22.16], [-11.49, 1.46, 21.94], [-11.16, 0.43, 23.91], [-9.65, 3.81, 24.37], [-5.77, 2.34, 7.16], [-7.69, 1.2, 6.56], [-7.69, 0.0, 8.61], [-5.77, 4.08, 8.69], [-5.76, 2.7, 10.62], [-7.69, 1.34, 10.59], [-7.69, 0.0, 12.52], [-5.76, 4.08, 12.52], [-5.76, 2.72, 14.44], [-7.69, 1.36, 14.44], [-7.69, 0.0, 16.36], [-5.76, 4.08, 16.36], [-5.76, 2.72, 18.29], [-7.69, 1.36, 18.29], [-7.71, 0.0, 20.21], [-5.8, 4.05, 20.21], [-5.8, 2.53, 22.0], [-7.75, 1.22, 22.25], [-8.25, 0.37, 24.5], [-5.44, 3.52, 24.02], [-1.93, 2.34, 7.16], [-3.85, 1.2, 6.56], [-3.84, 0.0, 8.61], [-1.92, 4.08, 8.69], [-1.92, 2.7, 10.62], [-3.84, 1.34, 10.59], [-3.84, 0.0, 12.52], [-1.92, 4.08, 12.52], [-1.92, 2.72, 14.44], [-3.84, 1.36, 14.44], [-3.84, 0.0, 16.36], [-1.92, 4.08, 16.36], [-1.92, 2.72, 18.29], [-3.84, 1.36, 18.29], [-3.83, 5.33, 20.09], [-1.89, 4.08, 20.24], [-1.92, 2.75, 22.18], [-3.79, 1.32, 21.9], [-3.71, 0.26, 23.9], [-1.92, 3.31, 24.59], [-13.46, 2.34, 7.16], [-0.01, 1.2, 6.56], [-0.0, 0.0, 8.61], [-13.45, 4.08, 8.69], [-13.45, 2.7, 10.62], [-0.0, 1.34, 10.59], [0.0, 0.0, 12.52], [-13.45, 4.08, 12.52], [-13.45, 2.72, 14.44], [0.0, 1.36, 14.44], [0.0, 0.0, 16.36], [-13.45, 4.08, 16.36], [-13.45, 2.72, 18.29], [0.0, 1.36, 18.29], [-0.01, 0.05, 20.26], [-13.46, 4.12, 20.18], [-13.43, 2.82, 22.11], [-15.35, 1.43, 22.24], [-0.59, 1.22, 24.56], [-13.29, 4.17, 24.02], [-1.34, 2.1, 39.51], [-9.02, 5.0, 39.52], [-3.66, 0.74, 39.3], [-11.34, 0.92, 39.3], [-4.02, 3.49, 38.69], [-11.71, 3.61, 38.69], [-14.46, 3.48, 38.73], [-6.77, 3.62, 38.72], [-13.89, 0.8, 38.3], [-6.21, 0.87, 38.3], [-1.34, 4.9, 38.08], [-9.03, 2.19, 38.08], [-0.82, 2.22, 36.59], [-8.5, 4.89, 36.59], [-3.62, 1.0, 36.5], [-11.31, 0.67, 36.49], [-3.05, 3.75, 36.11], [-10.74, 3.35, 36.11], [-13.48, 3.71, 36.1], [-5.8, 3.4, 36.1], [-13.86, 1.02, 35.51], [-6.17, 0.64, 35.51], [-0.89, 5.06, 34.96], [-8.57, 2.05, 34.96], [-4.14, 4.94, 33.79], [-11.83, 2.17, 33.79], [-2.55, 2.34, 33.72], [-10.23, 4.77, 33.72], [-7.31, 4.77, 33.34], [-15.0, 2.33, 33.34], [-5.72, 2.16, 33.27], [-13.4, 4.94, 33.27], [-8.96, 2.04, 32.07], [-1.27, 5.05, 32.07], [-11.36, 0.64, 31.57], [-3.67, 1.02, 31.57], [-11.74, 3.39, 30.98], [-4.06, 3.71, 30.98], [-6.81, 3.36, 30.94], [-14.49, 3.74, 30.94], [-6.23, 0.69, 30.59], [-13.91, 0.98, 30.54], [-9.03, 4.88, 30.46], [-1.34, 2.22, 30.47], [-8.52, 2.23, 28.89], [-0.82, 4.86, 28.87], [-11.33, 0.88, 28.82], [-3.64, 0.77, 28.83], [-10.74, 3.66, 28.44], [-3.07, 3.41, 28.44], [-5.83, 3.89, 28.37], [-13.52, 3.22, 28.32], [-6.19, 1.23, 27.86], [-13.85, 0.49, 27.75], [-8.6, 5.07, 27.25], [-0.93, 2.01, 27.21], [-11.81, 4.61, 26.09], [-4.12, 2.4, 25.99], [-10.27, 2.04, 26.23], [-2.59, 5.06, 26.3], [-15.06, 4.38, 25.83], [-7.3, 2.71, 25.77], [-13.25, 1.9, 25.46], [-5.66, 5.26, 25.72]], "relaxed_positions_A": [[-9.61, 2.34, 7.16], [-11.53, 1.2, 6.56], [-11.53, 0.0, 8.61], [-9.61, 4.08, 8.69], [-9.61, 2.7, 10.62], [-11.53, 1.34, 10.59], [-11.53, 0.0, 12.52], [-9.61, 4.08, 12.52], [-9.61, 2.72, 14.44], [-11.53, 1.36, 14.44], [-11.53, 0.0, 16.36], [-9.61, 4.08, 16.36], [-9.61, 2.72, 18.29], [-11.53, 1.36, 18.29], [-11.52, 5.4, 20.17], [-9.59, 4.08, 20.22], [-9.55, 2.78, 22.18], [-11.5, 1.47, 21.96], [-11.22, 0.43, 23.95], [-9.65, 3.73, 24.43], [-5.77, 2.34, 7.16], [-7.69, 1.2, 6.56], [-7.69, 0.0, 8.61], [-5.77, 4.08, 8.69], [-5.76, 2.7, 10.62], [-7.69, 1.34, 10.59], [-7.69, 0.0, 12.52], [-5.76, 4.08, 12.52], [-5.76, 2.72, 14.44], [-7.69, 1.36, 14.44], [-7.69, 0.0, 16.36], [-5.76, 4.08, 16.36], [-5.76, 2.72, 18.29], [-7.69, 1.36, 18.29], [-7.7, 0.01, 20.24], [-5.8, 4.04, 20.22], [-5.78, 2.53, 22.04], [-7.75, 1.23, 22.29], [-8.31, 0.32, 24.54], [-5.41, 3.53, 24.07], [-1.93, 2.34, 7.16], [-3.85, 1.2, 6.56], [-3.84, 0.0, 8.61], [-1.92, 4.08, 8.69], [-1.92, 2.7, 10.62], [-3.84, 1.34, 10.59], [-3.84, 0.0, 12.52], [-1.92, 4.08, 12.52], [-1.92, 2.72, 14.44], [-3.84, 1.36, 14.44], [-3.84, 0.0, 16.36], [-1.92, 4.08, 16.36], [-1.92, 2.72, 18.29], [-3.84, 1.36, 18.29], [-3.85, 5.35, 20.11], [-1.89, 4.12, 20.17], [-1.92, 2.81, 22.09], [-3.77, 1.32, 21.93], [-3.71, 0.11, 23.88], [-1.97, 3.65, 24.37], [-13.46, 2.34, 7.16], [-0.01, 1.2, 6.56], [-0.0, 0.0, 8.61], [-13.45, 4.08, 8.69], [-13.45, 2.7, 10.62], [-0.0, 1.34, 10.59], [0.0, 0.0, 12.52], [-13.45, 4.08, 12.52], [-13.45, 2.72, 14.44], [0.0, 1.36, 14.44], [0.0, 0.0, 16.36], [-13.45, 4.08, 16.36], [-13.45, 2.72, 18.29], [0.0, 1.36, 18.29], [0.0, 0.07, 20.3], [-13.47, 4.1, 20.21], [-13.47, 2.79, 22.16], [-15.41, 1.42, 22.33], [-0.8, 1.46, 24.71], [-13.35, 4.15, 24.07], [-1.32, 2.1, 39.6], [-9.0, 4.99, 39.6], [-3.64, 0.74, 39.38], [-11.32, 0.92, 39.38], [-4.0, 3.49, 38.77], [-11.69, 3.6, 38.77], [-14.44, 3.48, 38.81], [-6.75, 3.61, 38.81], [-13.87, 0.8, 38.38], [-6.19, 0.86, 38.38], [-1.32, 4.9, 38.16], [-9.01, 2.19, 38.16], [-0.8, 2.21, 36.67], [-8.48, 4.88, 36.68], [-3.6, 1.0, 36.58], [-11.28, 0.67, 36.58], [-3.03, 3.75, 36.2], [-10.72, 3.35, 36.2], [-13.46, 3.7, 36.19], [-5.77, 3.39, 36.18], [-13.84, 1.02, 35.6], [-6.15, 0.64, 35.6], [-0.87, 5.05, 35.04], [-8.55, 2.05, 35.04], [-4.12, 4.93, 33.87], [-11.81, 2.16, 33.88], [-2.53, 2.34, 33.8], [-10.21, 4.76, 33.8], [-7.29, 4.76, 33.42], [-14.97, 2.33, 33.42], [-5.69, 2.16, 33.35], [-13.38, 4.94, 33.35], [-8.94, 2.04, 32.15], [-1.25, 5.04, 32.16], [-11.34, 0.63, 31.65], [-3.65, 1.02, 31.65], [-11.71, 3.39, 31.06], [-4.03, 3.7, 31.06], [-6.79, 3.35, 31.02], [-14.47, 3.74, 31.02], [-6.21, 0.69, 30.68], [-13.9, 0.97, 30.63], [-9.01, 4.88, 30.53], [-1.32, 2.22, 30.57], [-8.5, 2.24, 28.98], [-0.8, 4.81, 28.96], [-11.3, 0.91, 28.89], [-3.65, 0.75, 28.89], [-10.71, 3.69, 28.52], [-3.06, 3.38, 28.51], [-5.82, 3.88, 28.44], [-13.48, 3.22, 28.4], [-6.17, 1.23, 27.93], [-13.8, 0.49, 27.84], [-8.6, 5.08, 27.33], [-0.87, 1.97, 27.41], [-11.8, 4.59, 26.13], [-4.01, 2.39, 25.98], [-10.28, 2.04, 26.29], [-2.57, 5.07, 26.36], [-15.04, 4.41, 25.95], [-7.26, 2.71, 25.86], [-13.31, 1.91, 25.56], [-5.64, 5.3, 25.79]], "largest_force_eV_per_A": 0.074}, "notes_on_the_results": {"warnings": ["The joined cell has rearranged, moving an atom of Ga in GaP by 1.8 Å, and another search could end elsewhere."]}, "run_times": ["structure search with the learned potential PET-MAD and D3 (144 atoms): 396 s on 16 vCPUs (AMD EPYC).", "r²SCAN+rVV10 potentials and edges of a bulk crystal in our DFT code (2 atoms): 3 s on 16 vCPUs (AMD EPYC).", "HSE06 band edges of a bulk crystal in our DFT code (2 atoms): 8 s on 16 vCPUs (Intel Xeon).", "r²SCAN+rVV10 relaxation of a slab in our DFT code, 7 runs (64 to 144 atoms): 59 to 1,730 s each on 16 vCPUs (Intel Xeon).", "r²SCAN+rVV10 single point of a slab in our DFT code, 7 runs (64 to 144 atoms): 70 to 526 s each on 16 vCPUs (AMD EPYC, Intel Xeon)."]}